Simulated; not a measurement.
{"property": "how strain changes a point defect's energies", "host": "α-quartz", "formula": "SiO2", "defect": "Au on a site of Si", "symbol": "Au_Si", "method": "Plane-wave PAW DFT, in a supercell of 144 sites with one k-point away from Γ, Gaussian smearing of 0.01 eV and no symmetry, at 0 K and without vibrations, dispersion or spin–orbit coupling. Each charge starts from its own lowest site, structure and spin, which a search of many sites, rebonded shapes and random moves had found in r²SCAN and HSE06, without strain. HSE06 relaxed the atoms to 0.005 eV/Å without strain, and to 0.01 at each strain of the series. DD-r²SCAN, r²SCAN and HSEsol each moved the atoms again, without strain. Each method has its own lattice and elastic constants, and its cutoff's middle is 510 eV in HSE06, 570 eV in DD-r²SCAN, 570 eV in r²SCAN and 570 eV in HSEsol. DD-r²SCAN is a dielectric-dependent global hybrid on r²SCAN, whose 41.7% of exact exchange is the inverse of r²SCAN's optical permittivity. G₀W₀ gives only the slope of the host's gap, on r²SCAN's orbitals and lattice and among 4×4×2 k-points, and warned that its gap or screening isn't converged. Each relaxed cell was searched for lower electronic states, with an open shell's net spin held. A strained one starts from the unstrained structure and magnetic order, so another form may come lower under strain. Dipoles come from the stress less the perfect supercell's, averaged over the defect's own symmetry. Charged formation energies have Kumagai and Oba's correction, with r²SCAN's static permittivity and its slope in the strain. Their dipoles take the band edge's own slope, in place of the program's estimated offset.", "known_error": "Against measurements, and as a share of their mean size, HSE06 missed the volumes of 12 dopants in Si, Ge, GaAs and diamond by 20% on average, the pressure shifts of 16 levels in Si, Ge, GaAs and InP by 19%, and the traceless dipoles of 6 defects in Si and diamond by 26%, with every clear sign right. Most of those levels' shifts are largely the band's own. No other host was checked, and so no oxide or nitride.", "definitions": "Strain and stress are positive in tension. The conventional cell's a lies along x and its b in the plane of x and y, and tensors are listed as xx, yy, zz, yz, xz and xy. The elastic dipole is minus the formation energy's slope in the strain, with the atoms' chemical potentials fixed. The relaxation volume is that energy's slope in the pressure, where 1 Å³ is 6.24 meV/GPa. It's the crystal's change of volume at a fixed number of sites. An atom's listed neighbours are only its nearest, and may leave out bonds that are over about a tenth longer. A charged defect's values depend on where its electrons go, and have the Fermi level tied to the valence band's top unless they name the conduction band. Where a strain splits either edge, dipoles and slopes take its mean, while the series takes the highest valence state and the lowest conduction one. Under biaxial strain the crystal is a film on the named plane with a free face, and under uniaxial stress a bar along the named direction with free sides, both by linear elasticity. Slopes are for the printed orientation under each equivalent plane or direction. The series takes at each sign the one that lowers the energy most, as if the defect could turn. Each charge is oriented and turned by itself, so the difference of two charges' printed slopes needn't be a level's. The values hold only for the printed form and its copies under the host's symmetry. Any form on an unlike site or along an unlike bond wasn't strained, though it can lie close in energy and have slopes of the other sign.", "notes": ["In this host relaxation volumes, and the slopes that follow from them, can depend on the supercell's size. In r²SCAN a larger supercell changed 5 of 14 tested states' relaxation volumes in this host by 12 to 26%.", "A charged state's volume from the pressure series' energies is rough in this host. A level that involves a strongly relaxed state can depend on the cell. ", "By the search it can also take the charge -3 and -2, at which it wasn't strained.", "All the methods share a supercell and k-point that needn't have the host's symmetry. Where an unpaired electron has nearly equal orbitals to choose from, that can pick one or turn the dipole.", "DD-r²SCAN has no value for the charge +1, since an atom moved 0.50 Å from HSE06's structure.", "r²SCAN has no value for the charge 0, since an atom moved 0.43 Å from HSE06's structure.", "In HSE06 even the far atoms around the charge 0 moved by a mean 0.10 Å, so its dipole probably depends on the supercell.", "r²SCAN has no value for the charge -1, since an atom moved 0.60 Å from HSE06's structure.", "In HSE06 even the far atoms around the charge -1 moved by a mean 0.12 Å, so its dipole probably depends on the supercell.", "At a biaxial strain of -2% in HSE06, the charge -1 may have changed its form, as an atom moved 0.47 Å."], "host_crystal": {"space_group": "P3_221", "a_b_c_Å": {"HSE06": [4.982, 4.982, 5.467], "DD-r²SCAN": [4.904, 4.904, 5.392], "r²SCAN": [4.919, 4.919, 5.416], "HSEsol": [4.932, 4.932, 5.418]}, "volume_per_atom_Å3": {"HSE06": 13.06, "DD-r²SCAN": 12.48, "r²SCAN": 12.61, "HSEsol": 12.68}, "bulk_modulus_GPa": {"HSE06": 32, "DD-r²SCAN": 36, "r²SCAN": 38, "HSEsol": 31}, "elastic_constants_in_HSE06_GPa": {"C11": 87, "C12": -3, "C13": 7, "C14": 20, "C24": -20, "C33": 94, "C44": 55, "C56": 20, "C66": 45}, "band_gap_eV": {"HSE06": 7.7, "DD-r²SCAN": 10.63, "r²SCAN": 6.61, "HSEsol": 7.73}, "gap_under_pressure_meV_per_GPa": {"HSE06": 105.0, "DD-r²SCAN": 129.0, "r²SCAN": 93.1, "HSEsol": 104.0, "G₀W₀": 77.2}, "dipole_to_add_per_unit_charge_for_the_conduction_band_in_HSE06_eV": [3.5, 3.5, 3.0, 0.0, 0.0, 0.0]}, "states": [{"charge": 1, "net_spin_μB": 2, "structure_in_HSE06": {"point_group_within_0.04_Å": "1", "in_words": "One Au has 4 O at 1.87 to 1.89 Å, and lies on a site of Si, which in the perfect crystal has 4 neighbours at a mean 1.61 Å. One O lies between the sites, with 1 Si at 1.66 Å and 1 Au at 1.87 Å. One O lies between the sites, with 1 Si at 1.67 Å and 1 Au at 1.89 Å. A site of O, which in the perfect crystal has 2 neighbours at a mean 1.61 Å, is empty, with 1 Au at 1.67 Å and 1 Si at 1.93 Å from its middle. A site of O, which in the perfect crystal has 2 neighbours at a mean 1.61 Å, is empty, with 1 Au at 1.55 Å and 1 Si at 1.84 Å from its middle. A site of O, which in the perfect crystal has 2 neighbours at a mean 1.61 Å, is empty, with 1 Au at 1.66 Å and 1 Si at 1.93 Å from its middle. In all, the count of empty sites is 3, and that of guests and atoms off their own sites 4. The host's other largest moves are O by 0.72 Å, O by 0.56 Å, O by 0.51 Å and Si by 0.37 Å. The largest moments, in μB, are 0.40 on Au, 0.34 on O, 0.34 on O and 0.32 on O.", "nearest_atoms_Å": ["O -1.25 0.89 -1.13", "Au 0.02 -0.23 -0.34", "O -0.90 -0.14 1.30", "O 1.58 -0.90 0.46", "Si 2.72 -0.64 1.63", "Si -1.66 1.94 -2.35", "Si -2.53 -0.16 1.65", "O 0.57 -0.96 -2.00", "O 2.43 -1.89 2.57", "O -2.55 1.00 -3.29"]}, "Bader_charges_and_volumes_in_HSE06": "Au +1.65 e and 20.1 Å³; O -1.10 e and 15.5 Å³; O -1.07 e and 15.3 Å³; the perfect host's O -1.68 e and 18.2 Å³; the perfect host's Si +3.35 e and 2.7 Å³", "elastic_dipole_eV": {"HSE06": [3.5, -0.8, 8.2, 1.4, -4.5, -5.1], "r²SCAN": [4.4, 1.6, 9.6, 1.6, -4.0, -3.0], "HSEsol": [3.3, 0.3, 8.7, 1.3, -4.4, -4.1]}, "relaxation_volume_Å3": {"HSE06": 16.5, "r²SCAN": 20.3, "HSEsol": 19.5}, "relaxation_volume_with_the_Fermi_level_at_the_conduction_band_Å3": {"HSE06": 33.3, "r²SCAN": 35.2, "HSEsol": 36.2}, "slopes_of_the_formation_energy": {"meV_per_%_of_biaxial_strain": {"(0 0 1)": {"HSE06": -14, "r²SCAN": -38, "HSEsol": -26}}, "meV_per_%_of_strain_under_uniaxial_stress": {"[1 0 0]": {"HSE06": -24, "r²SCAN": -26, "HSEsol": -23}, "[1 1 0]": {"HSE06": 33, "r²SCAN": 7, "HSEsol": 18}, "[0 1 0]": {"HSE06": -30, "r²SCAN": -28, "HSEsol": -29}}}}, {"charge": 0, "net_spin_μB": 1, "structure_in_HSE06": {"point_group_within_0.04_Å": "1", "in_words": "One Au has 4 O at 1.88 to 1.92 Å, and lies on a site of Si, which in the perfect crystal has 4 neighbours at a mean 1.61 Å. One O lies between the sites, with 1 Si at 1.59 Å and 1 Au at 1.92 Å. One O lies between the sites, with 1 Si at 1.65 Å and 1 Au at 1.88 Å. A site of O, which in the perfect crystal has 2 neighbours at a mean 1.61 Å, is empty, with 1 Au at 1.69 Å and 1 Si at 1.84 Å from its middle. A site of O, which in the perfect crystal has 2 neighbours at a mean 1.61 Å, is empty, with 1 Au at 1.52 Å and 1 Si at 1.85 Å from its middle. A site of O, which in the perfect crystal has 2 neighbours at a mean 1.61 Å, is empty, with 1 Si at 1.30 Å and 1 Si at 1.74 Å from its middle. In all, the count of empty sites is 4, and that of guests and atoms off their own sites 5. The host's other largest moves are O by 0.71 Å, O by 0.55 Å, O by 0.42 Å and O by 0.39 Å. The largest moments, in μB, are 0.31 on O, 0.29 on O and 0.28 on Au.", "nearest_atoms_Å": ["O -1.77 1.39 -1.61", "Au -0.46 0.23 -0.84", "O -1.41 0.31 0.79", "O 2.05 -1.38 2.21", "O 0.98 -0.67 0.06", "Si 2.15 -0.25 1.07", "Si -2.11 2.35 -2.84", "Si 0.77 -2.01 2.96", "Si -3.03 0.30 1.11", "O 0.10 -0.49 -2.49", "O -3.04 1.46 2.23", "O 1.41 -2.78 4.21", "O -2.96 1.50 -3.91"]}, "Bader_charges_and_volumes_in_HSE06": "Au +1.57 e and 20.6 Å³; O -1.35 e and 16.6 Å³; O -1.11 e and 15.3 Å³", "elastic_dipole_eV": {"HSE06": [6.5, 1.2, 10.2, -0.1, -5.9, -7.2], "DD-r²SCAN": [6.6, 3.4, 11.8, -1.1, -6.3, -6.4], "HSEsol": [5.7, 2.7, 10.5, -1.1, -6.1, -6.4]}, "relaxation_volume_Å3": {"HSE06": 28.5, "DD-r²SCAN": 30.9, "HSEsol": 31.2}, "slopes_of_the_formation_energy": {"meV_per_%_of_biaxial_strain": {"(0 0 1)": {"HSE06": -62, "DD-r²SCAN": -82, "HSEsol": -72}}, "meV_per_%_of_strain_under_uniaxial_stress": {"[1 0 0]": {"HSE06": -57, "DD-r²SCAN": -58, "HSEsol": -53}, "[1 1 0]": {"HSE06": 30, "DD-r²SCAN": 18, "HSEsol": 18}, "[0 1 0]": {"HSE06": -62, "DD-r²SCAN": -65, "HSEsol": -61}}}}, {"charge": -1, "net_spin_μB": 0, "structure_in_HSE06": {"point_group_within_0.1_Å": "1", "in_words": "One Au has 4 O at 1.92 to 1.93 Å, and lies 0.17 Å from a site of Si, which in the perfect crystal has 4 neighbours at a mean 1.61 Å. One O lies between the sites, with 1 Si at 1.57 Å and 1 Au at 1.92 Å. One O lies between the sites, with 1 Si at 1.59 Å and 1 Au at 1.93 Å. A site of O, which in the perfect crystal has 2 neighbours at a mean 1.61 Å, is empty, with 1 Au at 1.74 Å and 1 Si at 1.82 Å from its middle. A site of O, which in the perfect crystal has 2 neighbours at a mean 1.61 Å, is empty, with 1 Au at 1.57 Å and 1 Si at 1.74 Å from its middle. A site of O, which in the perfect crystal has 2 neighbours at a mean 1.61 Å, is empty, with 1 Au at 1.48 Å and 1 Si at 1.83 Å from its middle. In all, the count of empty sites is 5, and that of guests and atoms off their own sites 6. The host's other largest moves are O by 0.71 Å, O by 0.49 Å, O by 0.42 Å and O by 0.42 Å.", "nearest_atoms_Å": ["O -1.84 1.25 -1.37", "O 0.30 -0.29 -2.08", "Au -0.49 0.28 -0.41", "O -1.41 0.63 1.25", "O 2.10 -1.24 2.69", "O 0.93 -0.55 0.58", "Si -2.08 2.40 -2.42", "Si 0.84 -1.72 -2.49", "Si -2.95 0.49 1.58", "O -2.94 1.72 -3.61", "O -3.09 1.59 2.76", "O 1.47 -2.65 4.67", "O 1.81 -1.33 -3.74"]}, "Bader_charges_and_volumes_in_HSE06": "Au +1.41 e and 21.5 Å³; O -1.40 e and 16.5 Å³; O -1.37 e and 16.4 Å³", "elastic_dipole_eV": {"HSE06": [10.1, 1.8, 12.8, 1.3, -6.4, -8.4], "DD-r²SCAN": [10.7, 5.2, 15.2, 0.0, -7.9, -7.4], "HSEsol": [10.0, 4.1, 13.5, 0.3, -7.1, -7.0]}, "relaxation_volume_Å3": {"HSE06": 39.7, "DD-r²SCAN": 44.7, "HSEsol": 45.9}, "relaxation_volume_with_the_Fermi_level_at_the_conduction_band_Å3": {"HSE06": 22.9, "DD-r²SCAN": 24.0, "HSEsol": 29.3}, "slopes_of_the_formation_energy": {"meV_per_%_of_biaxial_strain": {"(0 0 1)": {"HSE06": -100, "DD-r²SCAN": -135, "HSEsol": -125}}, "meV_per_%_of_strain_under_uniaxial_stress": {"[1 0 0]": {"HSE06": -86, "DD-r²SCAN": -89, "HSEsol": -87}, "[1 1 0]": {"HSE06": 26, "DD-r²SCAN": 3, "HSEsol": 3}, "[0 1 0]": {"HSE06": -83, "DD-r²SCAN": -87, "HSEsol": -82}}}}], "levels": [{"transition": "(+1/0)", "above_the_valence_band_eV": {"HSE06": 0.75, "HSEsol": 0.78}, "growth_of_its_distance_from_the_valence_band_meV_per_GPa": {"HSE06": 75, "HSEsol": 73}, "growth_of_its_distance_from_the_conduction_band_meV_per_GPa": {"HSE06": 30, "HSEsol": 31}}, {"transition": "(0/-1)", "above_the_valence_band_eV": {"HSE06": 2.13, "DD-r²SCAN": 3.59, "HSEsol": 2.16}, "growth_of_its_distance_from_the_valence_band_meV_per_GPa": {"HSE06": 70, "DD-r²SCAN": 86, "HSEsol": 92}, "growth_of_its_distance_from_the_conduction_band_meV_per_GPa": {"HSE06": 35, "DD-r²SCAN": 43, "HSEsol": 12}}], "agreement_of_the_methods": "Each of the defect's volumes and slopes has 2 to 3 methods. Of the 21 that aren't close to zero, they agree on every sign, and their range is a median 14% of the largest size. They agree on the order of the charges' volumes.", "series_in_HSE06": {"hydrostatic_pressure": {"volume_change_%": [-1.5, 0.0, 1.5], "pressure_GPa": [0.52, 0.0, -0.45], "band_gap_eV": [7.754, 7.702, 7.649], "charge_+1": {"change_in_formation_energy_meV": [56, 0, -42], "the_same_at_the_conduction_band_meV": [107, 0, -95], "mean_distance_from_Au_to_its_4_nearest_O_Å": [1.88, 1.88, 1.881]}, "charge_0": {"change_in_formation_energy_meV": [89, 0, -79], "mean_distance_from_Au_to_its_4_nearest_O_Å": [1.901, 1.901, 1.901]}, "charge_-1": {"change_in_formation_energy_meV": [128, 0, -112], "mean_distance_from_Au_to_its_4_nearest_O_Å": [1.927, 1.927, 1.929]}, "(+1/0)_above_the_valence_band_eV": [0.779, 0.746, 0.708], "(0/-1)_above_the_valence_band_eV": [2.165, 2.126, 2.093]}, "biaxial_strain_on_(0 0 1)": {"strain_%": [-2.0, -1.0, 0.0, 1.0, 2.0], "stress_GPa": [-1.82, -0.88, 0.0, 0.78, 1.53], "volume_change_per_unit_strain": 1.85, "band_gap_eV": [7.834, 7.768, 7.702, 7.633, 7.55], "rise_of_the_valence_top_beyond_its_mean_slope_meV": [-1, -1, 0, 4, 21], "charge_+1": {"change_in_formation_energy_meV": [55, 22, 0, -5, 1], "the_same_at_the_conduction_band_meV": [187, 87, 0, -74, -151], "mean_distance_from_Au_to_its_4_nearest_O_Å": [1.878, 1.879, 1.88, 1.882, 1.89]}, "charge_0": {"change_in_formation_energy_meV": [138, 66, 0, -54, -83], "mean_distance_from_Au_to_its_4_nearest_O_Å": [1.899, 1.9, 1.901, 1.902, 1.903]}, "charge_-1": {"change_in_formation_energy_meV": [229, 112, 0, -89, -153], "mean_distance_from_Au_to_its_4_nearest_O_Å": [1.93, 1.927, 1.927, 1.929, 1.929]}, "(+1/0)_above_the_valence_band_eV": [0.829, 0.79, 0.746, 0.697, 0.662], "(0/-1)_above_the_valence_band_eV": [2.217, 2.173, 2.126, 2.091, 2.057]}, "uniaxial_stress_along_[1 0 0]_unless_another_is_named": {"strain_%": [-1.0, 0.0, 1.0], "stress_GPa": [-0.8, 0.0, 0.8], "volume_change_per_unit_strain": 0.89, "band_gap_eV": [7.733, 7.702, 7.657], "rise_of_the_valence_top_beyond_its_mean_slope_meV": [0, 0, 13], "charge_+1": {"direction": ["[1 1 0]", null, "[0 1 0]"], "change_in_formation_energy_meV": [-28, 0, -23], "the_same_at_the_conduction_band_meV": [3, 0, -68], "mean_distance_from_Au_to_its_4_nearest_O_Å": [1.879, 1.88, 1.881]}, "charge_0": {"direction": ["[1 1 0]", null, "[0 1 0]"], "change_in_formation_energy_meV": [-23, 0, -63], "mean_distance_from_Au_to_its_4_nearest_O_Å": [1.9, 1.901, 1.901]}, "charge_-1": {"direction": ["[1 1 0]", null, "[1 0 0]"], "change_in_formation_energy_meV": [-13, 0, -100], "mean_distance_from_Au_to_its_4_nearest_O_Å": [1.927, 1.927, 1.928]}, "(+1/0)_above_the_valence_band_eV": [0.75, 0.746, 0.706], "(0/-1)_above_the_valence_band_eV": [2.136, 2.126, 2.09]}}, "run_times": ["HSE06 relaxation and search for lower states of the perfect supercell, in the DFT code (144 atoms): 24 s on one H200.", "HSE06 relaxation and search for lower states, in the DFT code, 3 runs (144 atoms): 1,275 to 4,901 s each on 8 vCPUs (Intel Xeon).", "HSE06 relaxations and searches for lower states under strain of the perfect supercell, in the DFT code, 2 runs (144 atoms): 36 to 37 s each on one H100.", "HSE06 relaxations and searches for lower states under strain of the perfect supercell, in the DFT code, 3 runs (144 atoms): 38 to 68 s each on one H200.", "HSE06 relaxations and searches for lower states under strain, in the DFT code, 3 runs (144 atoms): 14,036 to 16,693 s each on 8 vCPUs (Intel Xeon).", "DD-r²SCAN relaxation and search for lower states of the perfect supercell, in the DFT code (144 atoms): 47 s on one H200.", "DD-r²SCAN relaxation and search for lower states, in the DFT code, 3 runs (144 atoms): 69 to 95 s each on one H100.", "r²SCAN relaxation and search for lower states of the perfect supercell, in the DFT code (144 atoms): 97 s on 8 vCPUs (AMD EPYC).", "r²SCAN relaxation and search for lower states, in the DFT code, 3 runs (144 atoms): 262 to 546 s each on 8 vCPUs (AMD EPYC 9755, Intel Xeon).", "HSEsol relaxation and search for lower states of the perfect supercell, in the DFT code (144 atoms): 46 s on one H200.", "HSEsol relaxation and search for lower states, in the DFT code, 3 runs (144 atoms): 42 to 99 s each on one H100."]}